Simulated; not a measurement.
{"formula": "PtIn6Si2O9", "space_group": "Fm-3m", "property": "phonon spectrum", "method": {"name": "harmonic phonons by finite displacements in r²SCAN", "program": "The DFT code for the forces and phonopy 4.13 for the interpolation, with our own scripts for the force constants and sums", "known_error": "In our tests of r²SCAN on insulators without moments, the highest optical frequency at Γ, without any longitudinal shift, was typically 1.3% from the measured one (91 crystals) and the entropy at 298 K 1.2% (62), with nine in ten within about 6 and 4%, but one soft polar mode was 30% too low."}, "notes": ["The force constants are from frozen waves at 3 distinct wavevectors, on a superlattice that is at least 14 Å across.", "The LO–TO splitting is from Born charges and ε∞ found by perturbation theory with r²SCAN.", "The optical frequencies at Γ are without the shift of the longitudinal modes.", "The sums over the modes are given whether or not the crystal survives to each temperature, and leave out anharmonicity and thermal expansion.", "An instability between the calculated wavevectors could be missed, as could a weak one to a uniform strain.", "The Debye temperature is that of a Debye spectrum with the same mean frequency, and can lie far from the usual one, which rests on the sound waves.", "The dispersion's lines are in the reciprocal axes of the conventional cell, and run from Γ up to the wave that doubles the primitive cell. A point with * is interpolated, which is least sure for the lowest branches, and can make a real mode imaginary. At ζ = 0 the longitudinal modes have their shift for that direction.", "The values leave out spin–orbit coupling.", "The remaining notes are on the crystal's structure and ground state.", "The gap of an oxide of Zn, Cd, In or tetravalent Sn in r²SCAN is often half the real one."], "values": {"has_imaginary_modes": false, "highest_frequency_cm-1": 940, "optical_frequencies_at_gamma_cm-1": [67, 67, 67, 99, 99, 99, 120, 120, 120, 147, 147, 147, 159, 159, 208, 208, 208, 221, 221, 221, 224, 224, 224, 251, 253, 253, 253, 271, 271, 271, 348, 348, 348, 387, 387, 425, 425, 493, 493, 493, 500, 500, 500, 823, 837, 860, 860, 860, 873, 873, 873], "highest_longitudinal_frequency_at_gamma_cm-1": 902, "frequencies_at_zone_boundary_cm-1": {"X": [53, 53, 70, 89, 89, 92, 92, 97, 102, 111, 111, 130, 130, 145, 154, 171, 179, 179, 181, 217, 217, 219, 219, 221, 221, 234, 251, 254, 254, 261, 261, 301, 311, 351, 370, 377, 377, 396, 401, 402, 486, 486, 486, 501, 501, 544, 830, 834, 846, 860, 860, 874, 874, 940], "L": [61, 61, 73, 81, 81, 94, 94, 94, 109, 109, 127, 137, 137, 144, 156, 156, 159, 168, 207, 207, 215, 215, 222, 231, 231, 234, 248, 265, 266, 266, 267, 267, 268, 359, 359, 387, 387, 404, 404, 405, 492, 492, 493, 498, 498, 543, 831, 832, 860, 860, 863, 879, 879, 894]}, "dispersion_cm-1": {"(ζ, 0, 0)": {"ζ = 0": [0, 0, 0, 67, 67, 67, 99, 99, 99, 120, 120, 120, 147, 147, 147, 159, 159, 208, 208, 219, 221, 221, 221, 224, 224, 251, 253, 253, 253, 271, 271, 271, 316, 348, 348, 356, 387, 387, 425, 425, 493, 493, 500, 500, 500, 551, 823, 837, 860, 860, 860, 873, 873, 902], "ζ = 1/2*": [52, 52, 68, 77, 77, 81, 95, 95, 101, 108, 108, 121, 139, 139, 156, 164, 180, 188, 188, 202, 222, 222, 233, 233, 235, 235, 241, 241, 248, 267, 267, 290, 309, 355, 366, 366, 380, 395, 412, 416, 489, 489, 493, 501, 501, 547, 826, 836, 852, 861, 861, 871, 871, 920], "ζ = 1": [53, 53, 70, 89, 89, 92, 92, 97, 102, 111, 111, 130, 130, 145, 154, 171, 179, 179, 181, 217, 217, 219, 219, 221, 221, 234, 251, 254, 254, 261, 261, 301, 311, 351, 370, 377, 377, 396, 401, 402, 486, 486, 486, 501, 501, 544, 830, 834, 846, 860, 860, 874, 874, 940]}, "(ζ, ζ, 0)": {"ζ = 0": [0, 0, 0, 67, 67, 67, 99, 99, 99, 120, 120, 120, 147, 147, 147, 159, 159, 208, 208, 219, 221, 221, 221, 224, 224, 251, 253, 253, 253, 271, 271, 271, 316, 348, 348, 356, 387, 387, 425, 425, 493, 493, 500, 500, 500, 551, 823, 837, 860, 860, 860, 873, 873, 902], "ζ = 1/2*": [51, 65, 75, 80, 83, 92, 101, 104, 105, 106, 112, 121, 137, 147, 152, 163, 168, 180, 190, 206, 210, 221, 222, 224, 233, 242, 252, 256, 263, 265, 274, 274, 280, 355, 364, 387, 391, 394, 396, 413, 486, 491, 496, 499, 500, 540, 829, 834, 852, 858, 866, 873, 882, 907], "ζ = 1": [53, 53, 70, 89, 89, 92, 92, 97, 102, 111, 111, 130, 130, 145, 154, 171, 179, 179, 181, 217, 217, 219, 219, 221, 221, 234, 251, 254, 254, 261, 261, 301, 311, 351, 370, 377, 377, 396, 401, 402, 486, 486, 486, 501, 501, 544, 830, 834, 846, 860, 860, 874, 874, 940]}, "(ζ, ζ, ζ)": {"ζ = 0": [0, 0, 0, 67, 67, 67, 99, 99, 99, 120, 120, 120, 147, 147, 147, 159, 159, 208, 208, 219, 221, 221, 221, 224, 224, 251, 253, 253, 253, 271, 271, 271, 316, 348, 348, 356, 387, 387, 425, 425, 493, 493, 500, 500, 500, 551, 823, 837, 860, 860, 860, 873, 873, 902], "ζ = 1/4*": [41, 41, 70, 73, 73, 80, 97, 104, 104, 108, 108, 130, 142, 142, 158, 160, 160, 199, 199, 199, 221, 221, 221, 229, 239, 239, 244, 244, 255, 270, 275, 275, 293, 355, 355, 383, 388, 388, 413, 413, 493, 493, 498, 498, 499, 546, 826, 836, 859, 859, 860, 876, 876, 900], "ζ = 1/2": [61, 61, 73, 81, 81, 94, 94, 94, 109, 109, 127, 137, 137, 144, 156, 156, 159, 168, 207, 207, 215, 215, 222, 231, 231, 234, 248, 265, 266, 266, 267, 267, 268, 359, 359, 387, 387, 404, 404, 405, 492, 492, 493, 498, 498, 543, 831, 832, 860, 860, 863, 879, 879, 894]}}, "density_of_states": {"bin_width_cm-1": 50, "percent_of_modes": [1, 13, 12, 9, 15, 11, 0, 9, 4, 8, 3, 0, 0, 0, 0, 0, 5, 9, 2]}, "mean_frequency_cm-1": 338, "mean_frequency_by_element_cm-1": {"Pt": 148, "In": 138, "Si": 570, "O": 441}, "debye_temperature_of_the_mean_frequency_K": 649, "widest_gap_cm-1": 272, "branch_groups": [{"branches": 33, "range_cm-1": [0, 316], "kinetic_energy_percent": {"In": 54, "O": 32}}, {"branches": 7, "range_cm-1": [348, 425], "kinetic_energy_percent": {"O": 95}}, {"branches": 5, "range_cm-1": [481, 501], "kinetic_energy_percent": {"O": 70, "Si": 29}}, {"branches": 1, "range_cm-1": [540, 551], "kinetic_energy_percent": {"O": 83, "Si": 14}}, {"branches": 2, "range_cm-1": [823, 837], "kinetic_energy_percent": {"O": 100}}, {"branches": 6, "range_cm-1": [846, 940], "kinetic_energy_percent": {"O": 58, "Si": 42}}], "zero_point_energy_meV_per_atom": 62.9, "vibrational_free_energy_meV_per_atom": {"50 K": 63, "100 K": 60, "200 K": 48, "298 K": 28, "600 K": -70, "1000 K": -255}, "vibrational_entropy_J_per_K_mol_atoms": {"50 K": 2.0, "100 K": 6.8, "200 K": 16.0, "298 K": 23.1, "600 K": 38.2, "1000 K": 50.3}, "isochoric_heat_capacity_J_per_K_mol_atoms": {"50 K": 4.3, "100 K": 9.9, "200 K": 16.3, "298 K": 19.5, "600 K": 23.1, "1000 K": 24.2}, "isochoric_specific_heat_at_298_K_J_per_g_K": 0.324, "mean_on_site_force_constant_N_per_m": {"Pt": 302, "In": 160, "Si": 668, "O": 235}, "rms_displacement_along_one_axis_at_298_K_Å": {"Pt": 0.062, "In": 0.078, "Si": 0.063, "O": 0.083}, "rms_displacement_along_one_axis_at_0_K_Å": {"Pt": 0.027, "In": 0.036, "Si": 0.04, "O": 0.057}}, "structure": {"cell": {"a": 9.959}, "sites": [["Pt", "4a", 0, 0, 0], ["In", "24e", 0.2607, 0, 0], ["Si", "8c", 0.25, 0.25, 0.25], ["O", "4b", 0.5, 0.5, 0.5], ["O", "32f", 0.3451, 0.3451, 0.3451]], "relaxed_in": "r²SCAN", "starting_structure": "a guess, made by putting other elements into another crystal's structure, and relaxing or resizing it with learned potentials"}, "ground_state": {"method": "r²SCAN", "program": "dft", "energy_above_hull_meV_per_atom": 0, "magnetic_order": "none"}, "notes_on_the_results": {"notes": ["The zone's boundary is listed only where a wave doubles the cell. The softest mode there has 47% of its kinetic energy on In, 34% on Pt and 17% on O, and moves the atoms mostly across the wavevector. O moves furthest."]}, "run_times": {"this_property": ["r²SCAN single point (18 atoms, 128 k-points): 11 s on 4 vCPUs (AMD EPYC).", "r²SCAN single point, 19 runs: from 13 s (18 atoms, 128 k-points) to 45 s (36 atoms, 64 k-points) on 16 vCPUs (AMD EPYC), summing to 9.8 min.", "r²SCAN DFPT permittivity and Born charges with their ground state (18 atoms, 4×4×4 k-mesh, further k-points of its own for the field's response): 15 s on 16 vCPUs (AMD EPYC).", "phonopy, phonon spectrum and thermal properties from given force constants (18 atoms): 3 s on 4 vCPUs (AMD EPYC).", "phonopy, phonon density of states from given force constants (18 atoms): 2 s on 4 vCPUs (AMD EPYC).", "phonopy, phonon dispersion from given force constants (18 atoms): 2 s on 4 vCPUs (AMD EPYC).", "Together these used 2.7 vCPU-hours."]}}